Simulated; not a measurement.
{"formula": "ZrNb3(PO4)6", "space_group": "R3", "property": "magnetic ordering temperature, exchange couplings and magnons", "method": {"name": "r²SCAN fit to collinear orders' energies, with a classical Monte Carlo", "program": "The DFT code and UppASD 6.0.2", "known_error": "On insulators in our tests, it came within a quarter of the measured ordering temperature for 8 of 17, and was mostly too high."}, "notes": ["These values belong to the calculated collinear order, which may well not be the real one, and another order would have others.", "The couplings are from the energies of collinear orders, with the relaxed crystal held. 6 runs were made, in cells of up to 68 atoms. The k-meshes have 24 to 25 points.", "The Curie–Weiss temperature is much rougher than an ordering temperature, and can have the wrong sign where couplings compete.", "With the same couplings, quantum spins S would have mean-field and Curie–Weiss temperatures (S + 1)/S times as large as these classical ones.", "An element's sites are numbered as they come in the structure.", "The remaining notes are on the crystal's structure and ground state.", "r²SCAN can choose the wrong magnetic order, or give one to a crystal that really has none."], "caution": "Some of these results are doubtful; see the notes after them.", "values": {"curie_temperature_K": null}, "structure": {"cell": {"a": 8.784, "c": 22.283}, "sites": [["Zr", "3a", 0, 0, 0.0003], ["Nb", "3a", 0, 0, 0.2186], ["Nb", "3a", 0, 0, 0.502], ["Nb", "3a", 0, 0, 0.7189], ["P", "9b", 0.0492, 0.3834, 0.7769], ["P", "9b", 0.0566, 0.6747, 0.2776], ["O", "9b", 0.0066, 0.8222, 0.5547], ["O", "9b", 0.0257, 0.8314, 0.2683], ["O", "9b", 0.0431, 0.2083, 0.056], ["O", "9b", 0.042, 0.2075, 0.7691], ["O", "9b", 0.154, 0.4728, 0.1207], ["O", "9b", 0.1596, 0.7072, 0.6172], ["O", "9b", 0.1606, 0.4748, 0.833], ["O", "9b", 0.1706, 0.7117, 0.3332]], "relaxed_in": "r²SCAN", "starting_structure": "a guess, made by putting other elements into another crystal's structure, and relaxing or resizing it with learned potentials"}, "ground_state": {"method": "r²SCAN", "program": "dft", "energy_above_hull_meV_per_atom": 0, "magnetic_order": "ferromagnetic"}, "notes_on_the_results": {"notes": ["The fit is too poor for any of the figures below to be given as a value. Such a misfit comes from couplings of more than two spins, from orbitals that are filled differently in different orders, or from longer couplings than could be fitted.", "They are fitted to E = −Σ J e·e over pairs of unit vectors, so a positive J favours parallel spins. There are 2 couplings, out to 9.0 Å, which take in those of longer bonds. Of the couplings, 1 is too small to tell from none, and taken as none. The fit misses the energies by 0.53 meV per spin, where those energies span 6.4 meV per spin. The spins are Nb3 1.0 μB, by the orders' net moments.", "The chief couplings in meV, each with the first atom's number of such neighbours: Nb3–Nb3 +0.99 (6 at 8.99 Å).", "All of one atom's couplings add up to: Nb3 +5.96 meV.", "In the model this order is stable against every small turn, so no spiral, canting or other order lies lower.", "In a classical Monte Carlo (UppASD) it orders at 17 K, against 23 K in mean field. The order's stiffness depends on distant couplings, which stand in for all longer ones, so the Monte Carlo's figure is rough. The Curie–Weiss temperature is +23 K.", "Magnons, by UppASD's linear spin-wave theory without anisotropy: their band is 24 meV wide, and the stiffness D of ħω = Dq² is 124 meV Å², the geometric mean of three principal values that run from 77 to 330. That is an exchange stiffness A of 0.10 pJ/m. But the long waves depend too much on distant couplings for that to be given as a value.", "The remaining notes are on the crystal's structure and ground state.", "Without a U, the gap in r²SCAN of a compound with moments on an open d shell can be several times too narrow."]}, "run_times": {"this_property": ["r²SCAN single point, 6 runs (68 atoms, spin-polarised): from 37 s (25 k-points) to 2.0 min (24 k-points) on 16 vCPUs (AMD EPYC), summing to 7.8 min.", "UppASD, classical Heisenberg Monte Carlo temperature scan with the model's ground state and spin waves (1 spin and 3 couplings per cell, supercells of some thousands of spins): 27 s on 16 vCPUs (AMD EPYC).", "Together these used 2.2 vCPU-hours."]}}